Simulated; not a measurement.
{"series": "Pairs of Ta on a site of Sn with a defect on a site of Sn in rutile SnO2, at the charge +1", "what_changes": "the partner", "about": "These values are gathered from the members' own records, and the series may have further members that aren't given here. A pair of members is compared in the methods that have both. The methods disagree on it if two put it in opposite orders, each by more than any stated margin, and it's otherwise too close to tell if one is within that margin. Signs are counted likewise. A percentage is null where the mean size is within the margin. Agreement between methods doesn't show that they're right.", "quantities": [{"quantity": "the relaxation volume with the Fermi level tied to the conduction band's edge, in Å³", "methods_and_checks": ["Plane-wave PAW DFT, from supercells' stresses, with each method on its own lattice. Against measurements, and as a share of their mean size, HSE06 missed the volumes of 12 dopants in Si, Ge, GaAs and diamond by 20% on average, the pressure shifts of 16 levels in Si, Ge, GaAs and InP by 19%, and the traceless dipoles of 6 defects in Si and diamond by 26%, with every clear sign right. Most of those levels' shifts are largely the band's own. No other host was checked, and so no oxide or nitride."], "members": [{"member": "Al on a site of Sn", "HSE06": 0.0, "DD-r²SCAN": 0.5, "HSEsol": -0.1}, {"member": "Ga on a site of Sn", "HSE06": 3.6, "DD-r²SCAN": 3.7, "HSEsol": 3.2}, {"member": "Zn on a site of Sn", "HSE06": 9.9, "DD-r²SCAN": 9.7, "HSEsol": 9.0}], "agreement": {"margin": 0.7, "all methods": {"on_each_member's_sign": {"agree": 2, "disagree": 0, "too_close_to_tell": 1}, "on_each_pair's_order": {"agree": 3, "disagree": 0}}, "DD-r²SCAN against HSE06": {"on_each_member's_sign": {"agree": 2, "disagree": 0, "too_close_to_tell": 1}, "on_each_pair's_order": {"agree": 3, "disagree": 0}, "mean_difference": 0.133, "mean_absolute_difference_as_percent_of_the_mean_size": 5.9, "mean_absolute_difference_in_changes_between_members_as_percent_of_their_mean_size": 7.1}, "HSEsol against HSE06": {"on_each_member's_sign": {"agree": 2, "disagree": 0, "too_close_to_tell": 1}, "on_each_pair's_order": {"agree": 3, "disagree": 0}, "mean_difference": -0.467, "mean_absolute_difference_as_percent_of_the_mean_size": 10.4, "mean_absolute_difference_in_changes_between_members_as_percent_of_their_mean_size": 8.1}}}]}